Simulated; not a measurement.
{"formula": "Gd4TiO4Te4", "space_group": "C2/m", "property": "altermagnetism and spin splitting", "method": {"name": "r²SCAN", "program": "dft", "known_error": "Its classing of a given order agreed with a second analysis for all 137 antiferromagnets in our tests, so it is as sure as the calculated order and structure."}, "notes": ["These values belong to the calculated collinear order, which may well not be the real one, and another order would have others.", "The values leave out spin–orbit coupling.", "The remaining notes are on the crystal's structure and ground state.", "r²SCAN can choose the wrong magnetic order in a metal."], "caution": "The crystal's structure or ground state is in some doubt; see the notes after the results.", "structure": {"cell": {"a": 16.828, "b": 3.891, "c": 9.935, "beta": 118.4}, "sites": [["Gd", "4i", 0.2173, 0, 0.3294], ["Gd", "4i", 0.4652, 0, 0.6668], ["Ti", "2a", 0, 0, 0], ["O", "4i", 0.0555, 0, 0.2212], ["O", "4i", 0.3151, 0, 0.5888], ["Te", "4i", 0.1183, 0, 0.6398], ["Te", "4i", 0.3738, 0, 0.9892]], "relaxed_in": "r²SCAN", "starting_structure": "a guess, made by putting other elements into another crystal's structure, and relaxing or resizing it with learned potentials"}, "values": {"is_altermagnet": false, "largest_spin_moment_within_a_sphere_μB": 6.85}, "ground_state": {"method": "r²SCAN", "program": "dft", "energy_above_hull_meV_per_atom": 0, "magnetic_order": "antiferromagnetic", "kind_of_order_is_decided_in_this_method": false}, "notes_on_the_results": {"notes": ["In the calculated order, spins are opposed in half of the Gd1–Gd1 pairs at 3.60 Å and in half of the Gd1–Gd2 pairs at 3.65 Å. An element's sites are numbered as they come in the structure. The real crystal's pattern can be another.", "It isn't an altermagnet, since no symmetry takes one spin's atoms to the other's, though its moments cancel. None of the orders that were searched is one.", "The remaining notes are on the crystal's structure and ground state.", "The magnetic order is undecided, since the lowest states are too close to rank with confidence.", "The ground state's bands, in r²SCAN, touch or overlap only slightly, and that functional can close a real gap."]}}